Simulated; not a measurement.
{"material": "P2₁/c La₂SiO₅(10-1) on P6₃/mmc MoTe₂(0001)", "family": "junctions of semiconductors and insulators", "design": {"substrate": "MoTe2", "film": "La2SiO5", "fit": 1}, "method": "One abrupt interface between two stoichiometric slabs in vacuum, at 0 K, with the film strained to the substrate. Indices are on the axes of each space group's standard setting. Each crystal was relaxed beforehand in r²SCAN+rVV10 in VASP. The learned potential PET-MAD ranked its faces and endings, and with D3 chose the arrangement, and but for magnetic metals and some other magnets set the film's thinning and inner displacements and each slab's far face, which DFT holds as they are. r²SCAN+rVV10 in our DFT code (PAW, 480 eV, dipole correction) relaxed up to 6 Å on each side of the interface, and the same atoms of each slab alone, for up to three pairs of endings. The values are those of the pair with the highest work of separation less the cost of its two cuts, which is the potential's less what the bare slabs gain in DFT. Band edges are those of the unstrained bulk crystals in HSE06, plus any spin–orbit shift from r²SCAN in VASP, lined up by the atoms' potentials in each slab's middle, and followed to the interface along any field there.", "check_against_measurements": {"summary": "The valence offsets were compared with published measurements on 103 pairs, whatever face was measured, and the conduction offsets on 40, many of them derived from measured gaps. They were 0.91 and 0.93 eV off (root mean square). Half of the valence offsets were within 0.38 eV, but 19 missed by over 1 eV, and the worst by 3.9 eV. Sorted afterwards, those with a face that is said to be made neutral by a partly filled plane, or with a warning of a field, did no better than predicting no change, and those with a gap of over 6 eV were about 1.2 eV off. The work and the dipole are unchecked. About a fifth of the library was added after this comparison: most of its magnets, ordered alloys and semimetals, every crystal of over 24 atoms, and those with Pr, Nd or a noble gas.", "properties": {"valence offset": {"bar": "missed, with a mean error in a change of 0.92 eV, against a bar of 0.35 and 1.76 for predicting no change", "least_change_taken_as_resolved": "0.95 eV"}, "conduction offset": {"bar": "missed, with a mean error in a change of 0.70 eV, against a bar of 0.35 and 1.42 for predicting no change", "least_change_taken_as_resolved": "0.95 eV"}}}, "warnings": ["Only those faces of La₂SiO₅ that have small cells were tried, so it may have one of lower energy.", "Nothing tests how far the two crystals would react in time, or whether this interface could be grown. Other faces, endings or oxygen contents can give very different values."], "substrate": {"formula": "MoTe2", "space_group": "P6_3/mmc", "lattice_lengths_A": [3.546, 3.546, 14.239], "face": "(0001)", "cells_in_the_ending": 1, "outer_planes_before_relaxing": "Te, Mo at 1.8 Å", "on_the_relaxed_bare_face": "each element's outermost atom lies at a depth of 0.0 Å for Te and 1.8 Å for Mo", "hse06_gap_eV": 1.21, "r2scan_rvv10_gap_without_spin_orbit_coupling_eV": 0.9, "spin_orbit_coupling_included": true, "bare_ionisation_energy_eV": 5.14, "bare_electron_affinity_eV": 3.93}, "film": {"formula": "La2SiO5", "space_group": "P2_1/c", "lattice_lengths_A": [9.279, 7.502, 7.012], "face": "(10-1)", "cells_in_the_ending": 1, "outer_planes_before_relaxing": "O₂, O₃ at 0.4 Å, La₂Si at 1.0 Å, La₂Si at 1.3 Å", "on_the_relaxed_bare_face": "each element's outermost atom lies at a depth of 0.0 Å for O, 0.8 Å for La and 1.0 Å for Si", "note": "The lattice lengths are the unstrained crystal's, and the bare levels the strained film's.", "hse06_gap_eV": 6.24, "r2scan_rvv10_gap_without_spin_orbit_coupling_eV": 5.07, "spin_orbit_coupling_included": true, "bare_ionisation_energy_eV": 6.87, "bare_electron_affinity_eV": 0.63}, "fit": "2 cells of La₂SiO₅(10-1) on 14 of MoTe₂(0001), with [1-11] along [01-10], in 152.4 Å² and 360 atoms; the film is strained by +4.6% and +0.3% in the plane and −1.6% along its normal", "values": {"valence_offset_eV": -1.75, "conduction_offset_eV": 3.29, "work_of_separation_J_per_m2": 0.37, "shortest_distance_across_A": 3.07, "interface_dipole_eV": -0.02, "alignment": "straddling (type I), with the lower conduction edge in MoTe₂ and the higher valence edge in MoTe₂"}, "standard_errors": {}, "definitions": {"valence_offset_eV": "The film's valence edge less the substrate's.", "conduction_offset_eV": "The film's conduction edge less the substrate's.", "work_of_separation_J_per_m2": "The energy to part the interface into two relaxed slabs, with the film still strained.", "shortest_distance_across_A": "The shortest distance between an atom of the substrate and one of the film.", "interface_dipole_eV": "How far joining raises the film's levels against the substrate's, from where a common vacuum level puts them."}, "search": ["the learned potential PET-MAD, with D3's dispersion, relaxed 32 placings, and has a work of separation of 0.44 J/m² for this one", "MoTe₂ ends, before relaxing and in one cell of its face, in Te, Mo at 1.8 Å", "La₂SiO₅ ends, before relaxing and in one cell of its face, in O₂, O₃ at 0.4 Å, La₂Si at 1.0 Å, La₂Si at 1.3 Å"], "other_endings": [], "bonding": "shortest distance across 3.07 Å (O–Te, the film's atom first); contacts within 1.17 times their covalent radii and 0.7 Å of both atoms' shortest: La–Te 3.9 per nm² at 3.51–4.01 Å", "structure": {"cell_A": [[-10.637, -6.142, 0.0], [3.546, -12.283, 0.0], [0.0, 0.0, 60.48]], "symbols": "Te Mo Te Te Mo Te Te Mo Te Te Mo Te Te Mo Te Te Mo Te Te Mo Te Te Mo Te Te Mo Te Te Mo Te Te Mo Te Te Mo Te Te Mo Te Te Mo Te Te Mo Te Te Mo Te Te Mo Te Te Mo Te Te Mo Te Te Mo Te Te Mo Te Te Mo Te Te Mo Te Te Mo Te Te Mo Te Te Mo Te Te Mo Te Te Mo Te Te Mo Te Te Mo Te Te Mo Te Te Mo Te Te Mo Te Te Mo Te Te Mo Te Te Mo Te Te Mo Te Te Mo Te Te Mo Te Te Mo Te Te Mo Te Te Mo Te Te Mo Te Te Mo Te Te Mo Te Te Mo Te Te Mo Te Te Mo Te Te Mo Te Te Mo Te Te Mo Te Te Mo Te Te Mo Te Te Mo Te Te Mo Te Te Mo Te O O O O O La La Si Si La La O O O O O O O O O O La La Si Si La La O O O O O O O O O O La La Si Si La La O O O O O O O O O O La La Si Si La La O O O O O O O O O O La La Si Si La La O O O O O O O O O O La La Si Si La La O O O O O O O O O O La La Si Si La La O O O O O O O O O O La La Si Si La La O O O O O O O O O O La La Si Si La La O O O O O O O O O O La La Si Si La La O O O O O O O O O O La La Si Si La La O O O O O O O O O O La La Si Si La La O O O O O", "substrate_atoms": 168, "positions_from_the_learned_potential_A": [[-3.55, -14.33, 7.65], [-5.33, -13.31, 9.44], [-3.55, -14.33, 11.23], [-5.32, -13.31, 14.71], [-3.55, -14.33, 16.5], [-5.32, -13.31, 18.3], [-3.55, -14.33, 21.83], [-5.32, -13.31, 23.62], [-3.55, -14.33, 25.42], [-5.36, -13.3, 28.93], [-3.57, -14.34, 30.71], [-5.36, -13.3, 32.47], [-5.32, -11.26, 7.65], [-7.1, -10.24, 9.44], [-5.32, -11.26, 11.23], [-7.09, -10.24, 14.71], [-5.32, -11.26, 16.5], [-7.09, -10.24, 18.3], [-5.32, -11.26, 21.83], [-7.09, -10.24, 23.62], [-5.32, -11.26, 25.42], [-7.14, -10.23, 28.92], [-5.36, -11.24, 30.71], [-7.14, -10.23, 32.49], [-7.1, -8.19, 7.65], [-8.87, -7.16, 9.44], [-7.1, -8.19, 11.23], [-8.86, -7.17, 14.71], [-7.09, -8.19, 16.5], [-8.86, -7.17, 18.3], [-7.09, -8.19, 21.83], [-8.86, -7.17, 23.62], [-7.09, -8.19, 25.42], [-8.91, -7.15, 28.91], [-7.16, -8.19, 30.71], [-8.93, -7.17, 32.51], [-1.78, -11.26, 7.65], [-3.55, -10.24, 9.44], [-1.78, -11.26, 11.23], [-3.55, -10.24, 14.71], [-1.77, -11.26, 16.5], [-3.55, -10.24, 18.3], [-1.77, -11.26, 21.83], [-3.55, -10.24, 23.62], [-1.77, -11.26, 25.42], [-3.59, -10.24, 28.91], [-1.82, -11.26, 30.71], [-3.58, -10.24, 32.51], [-3.55, -8.19, 7.65], [-5.33, -7.16, 9.44], [-3.55, -8.19, 11.23], [-5.32, -7.17, 14.71], [-3.55, -8.19, 16.5], [-5.32, -7.17, 18.3], [-3.55, -8.19, 21.83], [-5.32, -7.17, 23.62], [-3.55, -8.19, 25.42], [-5.37, -7.17, 28.92], [-3.56, -8.2, 30.7], [-5.35, -7.18, 32.45], [-5.32, -5.12, 7.65], [-3.55, -16.38, 9.44], [-5.32, -5.12, 11.23], [-7.09, -4.09, 14.71], [-5.32, -5.12, 16.5], [-7.09, -4.09, 18.3], [-5.32, -5.12, 21.83], [-7.09, -4.09, 23.62], [-5.32, -5.12, 25.42], [-3.6, -16.37, 28.92], [-5.37, -5.1, 30.7], [-3.59, -16.37, 32.51], [1.77, -11.26, 7.65], [-0.01, -10.24, 9.44], [1.77, -11.26, 11.23], [-0.0, -10.24, 14.71], [1.77, -11.26, 16.5], [-0.0, -10.24, 18.3], [1.77, -11.26, 21.83], [-0.0, -10.24, 23.62], [1.77, -11.26, 25.42], [-0.06, -10.24, 28.89], [1.7, -11.27, 30.66], [-0.04, -10.21, 32.47], [-0.0, -8.19, 7.65], [-1.78, -7.16, 9.44], [-0.01, -8.19, 11.23], [-1.77, -7.17, 14.71], [-0.0, -8.19, 16.5], [-1.77, -7.17, 18.3], [-0.0, -8.19, 21.83], [-1.77, -7.17, 23.62], [-0.0, -8.19, 25.42], [-1.82, -7.17, 28.89], [-0.04, -8.18, 30.68], [-1.79, -7.17, 32.47], [-1.78, -5.12, 7.65], [-3.55, -4.09, 9.44], [-1.78, -5.12, 11.23], [-3.55, -4.09, 14.71], [-1.77, -5.12, 16.5], [-3.55, -4.09, 18.3], [-1.77, -5.12, 21.83], [-3.55, -4.09, 23.62], [-1.77, -5.12, 25.42], [-3.6, -4.09, 28.9], [-1.82, -5.13, 30.68], [-3.58, -4.1, 32.49], [-0.0, -14.33, 7.65], [-1.78, -13.31, 9.44], [-0.01, -14.33, 11.23], [-1.77, -13.31, 14.71], [-0.0, -14.33, 16.5], [-1.77, -13.31, 18.3], [-0.0, -14.33, 21.83], [-1.77, -13.31, 23.62], [-0.0, -14.33, 25.42], [-1.81, -13.31, 28.91], [-0.04, -14.33, 30.7], [-1.79, -13.31, 32.5], [-7.1, -14.33, 7.65], [1.77, -7.16, 9.44], [-7.1, -14.33, 11.23], [1.77, -7.17, 14.71], [-7.09, -14.33, 16.5], [1.77, -7.17, 18.3], [-7.09, -14.33, 21.83], [1.77, -7.17, 23.62], [-7.09, -14.33, 25.42], [1.74, -7.16, 28.89], [-7.15, -14.32, 30.71], [1.72, -7.17, 32.51], [-8.87, -11.26, 7.65], [-0.01, -4.09, 9.44], [-8.87, -11.26, 11.23], [-0.0, -4.09, 14.71], [-8.86, -11.26, 16.5], [-0.0, -4.09, 18.3], [-8.86, -11.26, 21.83], [-0.0, -4.09, 23.62], [-8.86, -11.26, 25.42], [-0.04, -4.09, 28.9], [-8.91, -11.26, 30.7], [-0.06, -4.1, 32.47], [-0.0, -2.05, 7.65], [1.77, -13.31, 9.44], [-0.01, -2.05, 11.23], [-1.77, -1.02, 14.71], [-0.0, -2.05, 16.5], [-1.77, -1.02, 18.3], [-0.0, -2.05, 21.83], [-1.77, -1.02, 23.62], [-0.0, -2.05, 25.42], [1.72, -13.32, 28.89], [-0.05, -2.04, 30.7], [1.72, -13.28, 32.48], [-5.32, -17.4, 7.65], [-7.1, -16.38, 9.44], [-5.32, -17.4, 11.23], [-7.09, -16.38, 14.71], [-5.32, -17.4, 16.5], [-7.09, -16.38, 18.3], [-5.32, -17.4, 21.83], [-7.09, -16.38, 23.62], [-5.32, -17.4, 25.42], [-7.13, -16.37, 28.91], [-5.36, -17.41, 30.72], [-7.18, -16.4, 32.44], [-9.38, -6.48, 52.83], [-5.05, -4.49, 52.56], [-8.82, -10.86, 52.36], [-3.91, -7.25, 52.33], [-5.17, -12.31, 52.18], [-7.07, -6.02, 52.0], [0.61, -2.61, 51.92], [-3.13, -8.57, 51.82], [-5.42, -3.14, 51.71], [-6.45, -10.4, 51.52], [-2.9, -5.13, 51.56], [-7.6, -8.22, 51.27], [-3.33, -15.72, 51.09], [-4.13, -9.63, 51.03], [-5.48, -17.28, 50.8], [-4.15, -3.14, 50.62], [-6.46, -6.1, 49.76], [-1.43, -4.49, 49.48], [0.68, -2.72, 49.46], [-3.76, -5.75, 49.38], [-6.37, -10.18, 49.2], [-4.35, -16.25, 48.98], [-7.65, -8.11, 48.83], [-5.2, -5.99, 48.7], [-0.22, -3.81, 48.6], [-4.1, -9.68, 48.49], [-3.42, -3.27, 48.35], [-8.89, -6.16, 48.04], [-2.88, -14.2, 47.96], [-5.26, -7.4, 47.87], [-5.6, -4.66, 47.83], [-4.58, -12.03, 47.55], [-4.87, -15.89, 46.63], [-7.39, -10.98, 46.35], [-7.72, -8.24, 46.3], [-3.04, -4.52, 46.22], [-4.09, -9.54, 46.1], [-2.48, -15.48, 45.82], [-8.87, -5.96, 45.7], [-2.16, -5.7, 45.59], [-7.8, -9.65, 45.47], [-5.35, -7.52, 45.34], [-5.14, -11.61, 45.21], [-6.62, -5.45, 44.98], [-9.25, -9.86, 44.82], [-3.07, -6.77, 44.73], [-4.51, -14.28, 44.66], [-6.53, -9.56, 44.41], [-5.38, -3.29, 43.49], [-3.85, -10.85, 43.25], [-8.84, -6.07, 43.17], [-2.66, -2.98, 43.09], [-5.3, -7.4, 42.94], [-3.22, -13.51, 42.69], [-6.56, -5.33, 42.56], [-4.11, -3.2, 42.44], [-9.75, -7.15, 42.32], [-3.04, -6.89, 42.21], [-5.89, -9.66, 42.09], [-4.28, -15.6, 41.81], [-8.87, -8.33, 41.68], [-4.19, -4.61, 41.6], [-8.07, -11.08, 41.56], [-3.51, -9.24, 41.28], [-0.25, -3.89, 40.36], [-6.34, -8.18, 40.1], [-6.69, -5.42, 40.05], [-5.51, -10.93, 39.98], [-3.08, -6.62, 39.92], [-8.51, -9.6, 39.56], [-4.24, -15.41, 39.44], [-4.6, -12.09, 39.32], [-6.74, -6.84, 39.23], [-4.27, -4.68, 39.09], [-4.05, -8.81, 38.93], [-1.97, -14.89, 38.72], [-8.17, -7.1, 38.54], [-1.92, -4.04, 38.4], [0.17, -2.23, 38.45], [-5.47, -6.68, 38.19], [-7.75, -9.71, 37.33], [-2.32, -7.97, 37.66], [-4.16, -15.47, 36.98], [-5.04, -9.16, 36.77], [-4.35, -4.49, 36.67], [-9.18, -7.76, 36.38], [-1.87, -14.69, 36.35], [-6.49, -9.64, 36.24], [-5.01, -16.6, 36.14], [-1.97, -4.2, 35.92], [-5.31, -6.59, 35.85], [0.34, -3.59, 35.82], [-7.58, -5.52, 35.66], [-6.53, -11.16, 35.65], [-7.02, -8.37, 35.33], [-2.92, -6.55, 35.46], [-2.29, -9.55, 52.83], [2.04, -7.56, 52.56], [-1.73, -13.93, 52.36], [-7.46, -16.46, 52.33], [-1.63, -3.1, 52.18], [0.03, -9.1, 52.0], [-2.94, -11.83, 51.92], [-6.68, -17.78, 51.82], [1.67, -6.21, 51.71], [0.64, -13.47, 51.52], [-6.44, -14.34, 51.56], [-0.51, -11.29, 51.27], [0.22, -6.5, 51.09], [-0.59, -0.42, 51.03], [-1.93, -8.06, 50.8], [-7.69, -12.35, 50.62], [0.63, -9.17, 49.76], [-4.97, -13.7, 49.48], [-2.87, -11.93, 49.46], [-7.31, -14.96, 49.38], [0.72, -13.25, 49.2], [-0.8, -7.04, 48.98], [-0.56, -11.18, 48.83], [1.89, -9.06, 48.7], [-3.77, -13.02, 48.6], [-0.56, -0.47, 48.49], [-6.97, -12.49, 48.35], [-1.8, -9.23, 48.04], [0.67, -4.99, 47.96], [1.83, -10.47, 47.87], [1.5, -7.73, 47.83], [-1.03, -2.82, 47.55], [-1.32, -6.68, 46.63], [-0.3, -14.05, 46.35], [-0.63, -11.31, 46.3], [-6.59, -13.73, 46.22], [-0.55, -0.32, 46.1], [1.06, -6.26, 45.82], [-1.78, -9.03, 45.7], [-5.71, -14.92, 45.59], [-0.71, -12.72, 45.47], [1.74, -10.59, 45.34], [-1.59, -2.4, 45.21], [0.47, -8.52, 44.98], [-2.16, -12.93, 44.82], [-6.62, -15.99, 44.73], [-0.97, -5.07, 44.66], [0.56, -12.63, 44.41], [1.71, -6.36, 43.49], [-0.31, -1.64, 43.25], [-1.75, -9.15, 43.17], [-6.21, -12.2, 43.09], [1.8, -10.47, 42.94], [0.32, -4.3, 42.69], [0.53, -8.4, 42.56], [-7.66, -12.41, 42.44], [-2.66, -10.22, 42.32], [-6.58, -16.1, 42.21], [1.21, -12.73, 42.09], [-0.73, -6.38, 41.81], [-1.78, -11.4, 41.68], [-7.73, -13.82, 41.6], [-0.98, -14.15, 41.56], [-10.6, -6.17, 41.28], [-3.79, -13.1, 40.36], [0.9, -11.3, 40.12], [0.48, -8.57, 39.96], [-1.97, -1.77, 39.92], [-6.54, -15.92, 39.84], [-1.37, -12.65, 39.55], [-0.79, -6.36, 39.32], [-1.06, -2.94, 39.29], [0.48, -10.01, 39.19], [-7.81, -13.95, 39.04], [3.16, -11.98, 38.95], [1.5, -5.8, 38.63], [-0.92, -10.37, 38.51], [-5.5, -13.18, 38.46], [-3.42, -11.39, 38.44], [1.74, -9.9, 38.13], [-0.58, -12.84, 37.29], [-6.23, -17.27, 37.01], [-0.63, -6.3, 36.61], [2.19, -12.57, 36.81], [-7.78, -13.9, 36.59], [-1.88, -10.8, 36.35], [-8.99, -11.67, 36.31], [0.7, -12.81, 36.22], [-1.77, -7.45, 36.21], [-5.39, -13.3, 35.99], [2.45, -10.02, 35.88], [-3.17, -12.77, 35.74], [-1.23, -8.73, 35.41], [-2.99, -2.01, 35.54], [0.37, -11.44, 35.4], [-5.86, -15.64, 35.1]], "relaxed_positions_A": [[-3.55, -14.33, 7.65], [-5.33, -13.31, 9.44], [-3.55, -14.33, 11.23], [-5.32, -13.31, 14.71], [-3.55, -14.33, 16.5], [-5.32, -13.31, 18.3], [-3.55, -14.33, 21.83], [-5.32, -13.31, 23.62], [-3.55, -14.33, 25.42], [-5.35, -13.29, 28.93], [-3.57, -14.33, 30.72], [-5.36, -13.28, 32.48], [-5.32, -11.26, 7.65], [-7.1, -10.24, 9.44], [-5.32, -11.26, 11.23], [-7.09, -10.24, 14.71], [-5.32, -11.26, 16.5], [-7.09, -10.24, 18.3], [-5.32, -11.26, 21.83], [-7.09, -10.24, 23.62], [-5.32, -11.26, 25.42], [-7.12, -10.22, 28.91], [-5.36, -11.22, 30.72], [-7.14, -10.22, 32.5], [-7.1, -8.19, 7.65], [-8.87, -7.16, 9.44], [-7.1, -8.19, 11.23], [-8.86, -7.17, 14.71], [-7.09, -8.19, 16.5], [-8.86, -7.17, 18.3], [-7.09, -8.19, 21.83], [-8.86, -7.17, 23.62], [-7.09, -8.19, 25.42], [-8.9, -7.14, 28.92], [-7.15, -8.19, 30.72], [-8.92, -7.16, 32.52], [-1.78, -11.26, 7.65], [-3.55, -10.24, 9.44], [-1.78, -11.26, 11.23], [-3.55, -10.24, 14.71], [-1.77, -11.26, 16.5], [-3.55, -10.24, 18.3], [-1.77, -11.26, 21.83], [-3.55, -10.24, 23.62], [-1.77, -11.26, 25.42], [-3.58, -10.23, 28.91], [-1.81, -11.25, 30.72], [-3.58, -10.22, 32.53], [-3.55, -8.19, 7.65], [-5.33, -7.16, 9.44], [-3.55, -8.19, 11.23], [-5.32, -7.17, 14.71], [-3.55, -8.19, 16.5], [-5.32, -7.17, 18.3], [-3.55, -8.19, 21.83], [-5.32, -7.17, 23.62], [-3.55, -8.19, 25.42], [-5.36, -7.16, 28.93], [-3.55, -8.19, 30.7], [-5.35, -7.16, 32.45], [-5.32, -5.12, 7.65], [-3.55, -16.38, 9.44], [-5.32, -5.12, 11.23], [-7.09, -4.09, 14.71], [-5.32, -5.12, 16.5], [-7.09, -4.09, 18.3], [-5.32, -5.12, 21.83], [-7.09, -4.09, 23.62], [-5.32, -5.12, 25.42], [-3.59, -16.36, 28.92], [-5.36, -5.09, 30.7], [-3.57, -16.36, 32.52], [1.77, -11.26, 7.65], [-0.01, -10.24, 9.44], [1.77, -11.26, 11.23], [0.0, -10.24, 14.71], [1.77, -11.26, 16.5], [0.0, -10.24, 18.3], [1.77, -11.26, 21.83], [0.0, -10.24, 23.62], [1.77, -11.26, 25.42], [-0.06, -10.23, 28.89], [1.71, -11.27, 30.66], [-0.03, -10.2, 32.47], [-0.0, -8.19, 7.65], [-1.78, -7.16, 9.44], [-0.01, -8.19, 11.23], [-1.77, -7.17, 14.71], [0.0, -8.19, 16.5], [-1.77, -7.17, 18.3], [0.0, -8.19, 21.83], [-1.77, -7.17, 23.62], [0.0, -8.19, 25.42], [-1.81, -7.17, 28.87], [-0.03, -8.17, 30.67], [-1.78, -7.16, 32.48], [-1.78, -5.12, 7.65], [-3.55, -4.09, 9.44], [-1.78, -5.12, 11.23], [-3.55, -4.09, 14.71], [-1.77, -5.12, 16.5], [-3.55, -4.09, 18.3], [-1.77, -5.12, 21.83], [-3.55, -4.09, 23.62], [-1.77, -5.12, 25.42], [-3.59, -4.08, 28.89], [-1.82, -5.13, 30.67], [-3.57, -4.09, 32.49], [-0.0, -14.33, 7.65], [-1.78, -13.31, 9.44], [-0.01, -14.33, 11.23], [-1.77, -13.31, 14.71], [0.0, -14.33, 16.5], [-1.77, -13.31, 18.3], [0.0, -14.33, 21.83], [-1.77, -13.31, 23.62], [0.0, -14.33, 25.42], [-1.8, -13.3, 28.92], [-0.01, -14.32, 30.7], [-1.78, -13.3, 32.51], [-7.1, -14.33, 7.65], [1.77, -7.16, 9.44], [-7.1, -14.33, 11.23], [1.77, -7.17, 14.71], [-7.09, -14.33, 16.5], [1.77, -7.17, 18.3], [-7.09, -14.33, 21.83], [1.77, -7.17, 23.62], [-7.09, -14.33, 25.42], [1.75, -7.15, 28.89], [-7.14, -14.32, 30.71], [1.72, -7.15, 32.5], [-8.87, -11.26, 7.65], [-0.01, -4.09, 9.44], [-8.87, -11.26, 11.23], [0.0, -4.09, 14.71], [-8.86, -11.26, 16.5], [0.0, -4.09, 18.3], [-8.86, -11.26, 21.83], [0.0, -4.09, 23.62], [-8.86, -11.26, 25.42], [-0.03, -4.08, 28.9], [-8.89, -11.26, 30.69], [-0.06, -4.09, 32.46], [-0.0, -2.05, 7.65], [1.77, -13.31, 9.44], [-0.01, -2.05, 11.23], [-1.77, -1.02, 14.71], [0.0, -2.05, 16.5], [-1.77, -1.02, 18.3], [0.0, -2.05, 21.83], [-1.77, -1.02, 23.62], [0.0, -2.05, 25.42], [1.73, -13.31, 28.88], [-0.04, -2.02, 30.69], [1.74, -13.28, 32.49], [-5.32, -17.4, 7.65], [-7.1, -16.38, 9.44], [-5.32, -17.4, 11.23], [-7.09, -16.38, 14.71], [-5.32, -17.4, 16.5], [-7.09, -16.38, 18.3], [-5.32, -17.4, 21.83], [-7.09, -16.38, 23.62], [-5.32, -17.4, 25.42], [-7.12, -16.37, 28.92], [-5.34, -17.39, 30.73], [-7.18, -16.39, 32.45], [-9.35, -6.48, 52.88], [-5.01, -4.49, 52.6], [-8.79, -10.86, 52.4], [-3.88, -7.25, 52.37], [-5.14, -12.31, 52.22], [-7.03, -6.03, 52.04], [0.64, -2.61, 51.96], [-3.1, -8.57, 51.86], [-5.38, -3.14, 51.75], [-6.41, -10.4, 51.57], [-2.86, -5.13, 51.6], [-7.57, -8.22, 51.32], [-3.3, -15.72, 51.13], [-4.1, -9.63, 51.07], [-5.44, -17.28, 50.85], [-4.11, -3.14, 50.66], [-6.43, -6.1, 49.8], [-1.39, -4.49, 49.52], [0.71, -2.72, 49.51], [-3.73, -5.75, 49.42], [-6.34, -10.18, 49.24], [-4.31, -16.25, 49.02], [-7.62, -8.11, 48.87], [-5.17, -5.99, 48.75], [-0.19, -3.81, 48.64], [-4.07, -9.68, 48.53], [-3.39, -3.27, 48.39], [-8.86, -6.16, 48.09], [-2.85, -14.2, 48.0], [-5.23, -7.4, 47.91], [-5.56, -4.66, 47.87], [-4.55, -12.03, 47.59], [-4.83, -15.89, 46.67], [-7.36, -10.98, 46.4], [-7.69, -8.24, 46.35], [-3.01, -4.52, 46.27], [-4.06, -9.54, 46.14], [-2.45, -15.48, 45.86], [-8.84, -5.96, 45.74], [-2.13, -5.7, 45.63], [-7.76, -9.65, 45.51], [-5.32, -7.52, 45.39], [-5.11, -11.62, 45.26], [-6.58, -5.45, 45.02], [-9.22, -9.86, 44.86], [-3.04, -6.77, 44.78], [-4.48, -14.28, 44.7], [-6.49, -9.56, 44.46], [-5.35, -3.29, 43.54], [-3.82, -10.86, 43.3], [-8.81, -6.08, 43.21], [-2.63, -2.99, 43.13], [-5.26, -7.4, 42.98], [-3.19, -13.52, 42.74], [-6.52, -5.33, 42.6], [-4.08, -3.2, 42.48], [-9.72, -7.15, 42.36], [-3.0, -6.89, 42.26], [-5.85, -9.66, 42.13], [-4.24, -15.6, 41.85], [-8.84, -8.33, 41.72], [-4.15, -4.61, 41.64], [-8.03, -11.08, 41.6], [-3.47, -9.24, 41.32], [-0.21, -3.89, 40.4], [-6.33, -8.19, 40.13], [-6.66, -5.42, 40.08], [-5.47, -10.92, 39.99], [-3.02, -6.64, 39.93], [-8.47, -9.6, 39.61], [-4.2, -15.41, 39.48], [-4.57, -12.09, 39.36], [-6.72, -6.84, 39.27], [-4.25, -4.69, 39.14], [-4.04, -8.82, 38.97], [-1.92, -14.9, 38.76], [-8.15, -7.1, 38.57], [-1.9, -4.05, 38.45], [0.2, -2.25, 38.48], [-5.44, -6.69, 38.23], [-7.74, -9.72, 37.34], [-2.33, -8.1, 37.58], [-4.14, -15.47, 37.01], [-5.04, -9.17, 36.78], [-4.34, -4.51, 36.7], [-9.16, -7.79, 36.41], [-1.83, -14.68, 36.41], [-6.49, -9.65, 36.24], [-4.97, -16.61, 36.15], [-1.95, -4.21, 36.0], [-5.29, -6.61, 35.92], [0.34, -3.61, 35.84], [-7.52, -5.51, 35.65], [-6.52, -11.18, 35.64], [-7.02, -8.4, 35.32], [-2.89, -6.55, 35.44], [-2.25, -9.55, 52.88], [2.08, -7.56, 52.6], [-1.7, -13.93, 52.4], [-7.42, -16.46, 52.37], [-1.59, -3.1, 52.22], [0.06, -9.1, 52.04], [-2.9, -11.83, 51.96], [-6.64, -17.78, 51.86], [1.71, -6.21, 51.75], [0.68, -13.47, 51.57], [-6.41, -14.34, 51.6], [-0.47, -11.29, 51.32], [0.25, -6.51, 51.13], [-0.55, -0.42, 51.07], [-1.9, -8.06, 50.85], [-7.66, -12.35, 50.66], [0.66, -9.17, 49.8], [-4.94, -13.7, 49.52], [-2.84, -11.93, 49.51], [-7.28, -14.96, 49.42], [0.76, -13.25, 49.24], [-0.77, -7.04, 49.02], [-0.52, -11.18, 48.87], [1.92, -9.06, 48.75], [-3.74, -13.02, 48.64], [-0.52, -0.47, 48.53], [-6.94, -12.49, 48.39], [-1.77, -9.23, 48.09], [0.7, -4.99, 48.0], [1.87, -10.47, 47.91], [1.53, -7.73, 47.87], [-1.0, -2.82, 47.59], [-1.29, -6.68, 46.67], [-0.26, -14.05, 46.4], [-0.6, -11.31, 46.35], [-6.56, -13.73, 46.27], [-0.51, -0.32, 46.14], [1.1, -6.26, 45.86], [-1.75, -9.03, 45.74], [-5.67, -14.92, 45.63], [-0.67, -12.72, 45.51], [1.77, -10.59, 45.39], [-1.56, -2.4, 45.26], [0.51, -8.52, 45.02], [-2.13, -12.93, 44.86], [-6.58, -15.99, 44.78], [-0.93, -5.07, 44.7], [0.6, -12.63, 44.46], [1.74, -6.36, 43.54], [-0.27, -1.64, 43.3], [-1.72, -9.15, 43.21], [-6.17, -12.2, 43.13], [1.83, -10.47, 42.98], [0.36, -4.3, 42.74], [0.57, -8.4, 42.6], [-7.63, -12.41, 42.48], [-2.63, -10.22, 42.36], [-6.55, -16.1, 42.26], [1.24, -12.73, 42.13], [-0.7, -6.38, 41.85], [-1.75, -11.4, 41.72], [-7.7, -13.82, 41.64], [-0.94, -14.15, 41.6], [-10.56, -6.17, 41.32], [-3.76, -13.1, 40.4], [0.93, -11.31, 40.15], [0.52, -8.56, 40.01], [-1.93, -1.75, 39.94], [-6.5, -15.93, 39.87], [-1.34, -12.65, 39.6], [-0.74, -6.35, 39.38], [-1.03, -2.94, 39.33], [0.51, -10.02, 39.24], [-7.77, -13.97, 39.1], [3.19, -11.99, 38.99], [1.54, -5.81, 38.68], [-0.9, -10.37, 38.57], [-5.47, -13.18, 38.5], [-3.38, -11.39, 38.47], [1.77, -9.9, 38.17], [-0.54, -12.82, 37.3], [-6.19, -17.31, 37.01], [-0.62, -6.34, 36.65], [2.23, -12.57, 36.81], [-7.76, -13.9, 36.63], [-1.87, -10.77, 36.42], [-8.96, -11.7, 36.38], [0.74, -12.81, 36.23], [-1.75, -7.48, 36.19], [-5.36, -13.3, 36.05], [2.48, -10.04, 35.93], [-3.14, -12.76, 35.78], [-1.2, -8.74, 35.34], [-2.97, -2.01, 35.54], [0.42, -11.43, 35.39], [-5.82, -15.65, 35.11]], "largest_force_eV_per_A": 0.025}, "run_times": ["structure search with the learned potential PET-MAD and D3 (360 atoms): 1,097 s on 16 vCPUs (AMD EPYC).", "r²SCAN+rVV10 potentials and edges of a bulk crystal in our DFT code, 2 runs (6 to 32 atoms): 4 to 19 s each on 16 vCPUs (AMD EPYC, Intel Xeon).", "HSE06 band edges of a bulk crystal in our DFT code (6 atoms): 31 s on 16 vCPUs (Intel Xeon).", "HSE06 band edges of a bulk crystal in our DFT code (32 atoms): 12 s on 60 vCPUs (AMD EPYC).", "r²SCAN+rVV10 relaxation of a slab in our DFT code (360 atoms): 2,264 s on 60 vCPUs (AMD EPYC).", "r²SCAN+rVV10 single point of a slab in our DFT code (360 atoms): 396 s on 60 vCPUs (AMD EPYC).", "r²SCAN+rVV10 relaxation of a slab in our DFT code, 2 runs (168 to 192 atoms): 225 to 444 s each on 16 vCPUs (AMD EPYC).", "r²SCAN+rVV10 single point of a slab in our DFT code, 2 runs (168 to 192 atoms): 103 to 221 s each on 16 vCPUs (AMD EPYC)."]}